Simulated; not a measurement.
{"reaction": "Pt(CH2CHCH2)2 + GeH4 → PtH(CH2CHCH2)2(GeH3)", "what": "Oxidative addition in the gas: the metal inserts into the Ge–H bond of GeH4.", "abbreviations": {"CH2CHCH2": "allyl"}, "about": "One reaction of two uncharged molecules in the gas. The first is a precursor for atomic layer or chemical vapour deposition, a fragment of one or the product of its earlier exchanges, and the other a co-reactant, etchant, by-product or radical that it may meet. Such reactions run where doses overlap, and are only analogues of those on a surface. The reaction was listed by rule, so the same pair may react faster in another way, and its molecules may never have been made. Each is taken as a monomer, though some, such as BH3 and many of Al's, dimerise. Formulas show which atoms are joined, and no multiple bonds.", "method": {"program": "PySCF 2.15.1, in Gaussian basis sets with density fitting. Elements beyond Kr have scalar-relativistic core potentials, and lighter ones no relativity.", "search": "The learned potential OrbMol-v2 searched each molecule's shapes, conformers and spins. It sought the path from random guesses with the bonds half made, and by drawing the free molecules together, and followed each saddle down on both sides. Isomers of one complex are taken to interconvert freely.", "structures": "The lowest few forms of each molecule and the lowest path's saddles were relaxed in ωB97X-D3(BJ), in def2-TZVP with def2-SVP on C and H. So were that path's intermediates, and the reactants' complex and the deepest one where the potential binds them by over 34 kJ/mol, in one whole spin. That functional also gave the harmonic vibrations (by finite differences), the dipoles, the Mayer bond orders and the Hirshfeld charges, whose free atoms are spherical, spin-restricted Hartree–Fock ones.", "energies": "Single points on those structures in def2-TZVPD, with no counterpoise correction. ωB97M-V is the main method, and each molecule has the spin that is lowest in it. Open shells are unrestricted, and so is a singlet saddle, pair's complex or molecule with a partly filled d shell, where ωB97X-D3(BJ) finds that lower. Those states were tested for stability only in that functional, from which the others start. The d⁰ molecules of Cr, Ru and Os were tested too, unless a doubt says otherwise, but are taken as open shells only where all four functionals prefer that by 8 kJ/mol or more, since exact exchange favours it. Other singlet molecules are restricted and untested. r²SCAN has no exact exchange, and usually puts barriers too low. Spin–orbit coupling is left out, but for the levels of free O, OH and halogen atoms, which are from separate first-order PBE0 runs in our DFT code.", "thermal_terms": "Ideal gases at 1 bar, of rigid rotors with unscaled harmonic vibrations, each in one conformer. The entropy of modes under about 100 cm⁻¹ is damped by Grimme's formula. All the methods share these terms.", "rates": "Transition-state theory from the free reactants over each saddle, with Eckart's tunnelling. That is in series with their meeting, as hard spheres 5 Å across, and with the products' parting, by detailed balance with such a meeting (or for a single product, with its falling apart at kT/h). They're forward rates, in the limit of high pressure, with any complex in a steady state. An error of 10 kJ/mol changes one eightfold at 300 °C. The shared entropies' error can be tenfold too, and isn't in the spread."}, "known_errors": ["Against measurements on small molecules, ωB97M-V missed three of our five marks. Its reaction enthalpies are off by 7 kJ/mol on average (8%) in 27 cases with no transition metal, which passed, and by 20 (24%) in 14 with one, which missed. Its 16 rates of abstraction are off threefold on average, which passed. Its 12 other rates are off twentyfold, and their changes between like cases by 106%, which missed. The worst are its only two of transition metals: Ti(NMe2)4 with NH3 is ten million times too slow, for no known reason, and Fe(CO)4 with H2, which changes spin, 20,000 times too fast. Its 20 activation energies are off by 7 kJ/mol (42%), which missed. In that order CCSD(T), which lacks that Ti case, is off by 6%, 16%, elevenfold, eightfold and 21%. Four more cases have no calculated rate. Nearly all the rates are of silanes and germanes, and none is of Mo, W, Ru, Rh or Ir, nor of an exchange between centres, a silylation, an addition to an oxo or a transfer of O.", "In 47 random cases with a rate, most of them small, a separate search from other random starts gave one over ten times higher in 1 (2%), by 300,000 times, and over ten times lower in 2.", "DFT refines only the potential's lowest saddle for a stage, unless that fails. "], "molecules": {"Pt(CH2CHCH2)2": {"spin": "singlet", "charges_e": ["Pt +0.27"], "dipole_D": 0.32, "symmetry_number": 2}, "GeH4": {"spin": "singlet", "reacting_bonds": ["Ge–H 1.53 Å, order 0.96"], "charges_e": ["Ge +0.24"], "dipole_D": 0.0, "symmetry_number": 12}, "PtH(CH2CHCH2)2(GeH3)": {"spin": "singlet", "reacting_bonds": ["Pt–Ge 2.41 Å, order 0.82", "Pt–H 1.58 Å, order 0.79"], "charges_e": ["Pt +0.35"], "dipole_D": 3.31, "symmetry_number": 1}}, "the_parted_bond_in_the_product": "Ge–H 2.56 Å, order 0.11", "reaction_enthalpy_at_298_K_kJ_mol": {"ωB97M-V": -11.0, "PW6B95-D3(BJ)": -3.3, "PBE0-D3(BJ)": -16.9, "r²SCAN-D4": -22.2, "range": "18.9 kJ/mol, 142% of their mean size", "signs": "agree"}, "of_which_zero_point_kJ_mol": 9.2, "reaction_entropy_at_298_K_J_mol_K": -129.3, "ωB97M-V_reaction_free_energy_at_1_bar_kJ_mol": {"100 °C": 37.8, "200 °C": 51.4, "300 °C": 64.8, "400 °C": 78.2}, "paths": [{"whole_spin": "singlet", "tries": 160, "path": "The lowest found. A lower one may exist.", "stages": [{"saddle_between": "the reactants' complex and the product, by descents in DFT", "imaginary_mode_cm-1": "69i", "enthalpy_over_the_free_reactants_at_298_K_kJ_mol": {"ωB97M-V": 30.3, "PW6B95-D3(BJ)": 35.0, "PBE0-D3(BJ)": 26.5, "r²SCAN-D4": 29.1, "range": "8.5 kJ/mol, 28% of their mean size", "signs": "agree"}, "of_which_zero_point_kJ_mol": 4.8, "entropy_at_298_K_J_mol_K": -139.6, "parting": ["Ge–H 1.60 Å, order 0.76"], "forming": ["Pt–Ge 2.84 Å, order 0.24", "Pt–H 1.86 Å, order 0.20"], "charge_on_the_first_reactants_atoms_e": 0.02, "structure_Å": "Pt 0.00 0.00 0.00; C -0.11 2.09 0.65; H -0.58 2.67 -0.15; H 0.77 2.57 1.10; C -0.92 1.25 1.47; H -0.62 1.02 2.49; C -1.95 0.50 0.83; H -2.54 0.98 0.04; H -2.50 -0.24 1.42; C 2.07 -0.57 -0.37; H 2.88 0.05 0.01; H 2.15 -0.82 -1.44; C 1.43 -1.49 0.51; H 1.69 -1.52 1.57; C 0.27 -2.16 0.02; H -0.32 -2.76 0.71; H 0.28 -2.54 -1.01; Ge -1.04 -0.45 -2.60; H -2.27 -1.15 -2.03; H -1.50 0.42 -3.79; H -0.31 0.66 -1.71; H -0.01 -1.47 -3.12"}]}], "rates": {"°C": [100, 200, 300, 400], "log10_rate_constant_cm3_per_molecule_and_s": {"ωB97M-V": [-18.0, -17.0, -16.3, -15.7], "PW6B95-D3(BJ)": [-18.7, -17.5, -16.7, -16.1], "PBE0-D3(BJ)": [-17.5, -16.5, -15.9, -15.4], "r²SCAN-D4": [-17.8, -16.8, -16.1, -15.6], "range": [1.2, 1.0, 0.8, 0.7]}, "ωB97M-V_log10_chance_per_collision": [-8.5, -7.5, -6.8, -6.3], "ωB97M-V_limited_at_300_°C_by": "a saddle", "ωB97M-V_tunnelling_factor_at_the_highest_saddle": [1.0, 1.0, 1.0, 1.0]}, "doubts": ["A single product has to lose its energy in collisions, so at a reactor's low pressure the rate can be far lower, or the product may fall apart in another way."], "run_times": ["search over shapes, conformers and spins, with the learned potential OrbMol-v2, 3 runs (5 to 22 atoms): 10 to 183 s each on 4 vCPUs (AMD EPYC, Intel Xeon).", "ωB97X-D3(BJ) relaxations and vibrations, and single points in four functionals, in PySCF, 2 runs (17 to 22 atoms): 759 to 2,200 s each on 8 vCPUs (AMD EPYC).", "ωB97X-D3(BJ) relaxations and vibrations, and single points in four functionals, in PySCF (5 atoms): 24 s on 4 vCPUs (AMD EPYC).", "search for a reaction's path, with the learned potential OrbMol-v2, 2 runs (22 atoms): 704 to 917 s each on 16 vCPUs (AMD EPYC).", "ωB97X-D3(BJ) saddle search and vibrations, and single points in four functionals, in PySCF (22 atoms): 4,283 s on 8 vCPUs (AMD EPYC)."]}